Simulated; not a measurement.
{"subject": "Segregation of H to the Σ5 (210)[001] symmetric tilt boundary of Ag (fcc)", "series": ["Guests at the Σ5 (210)[001] symmetric tilt boundary of Ag (fcc), in which the guest changes", "H at the grain boundaries of Ag (fcc), in which the boundary changes", "H at the Σ5 (210)[001] symmetric tilt boundary of fcc metals, in which the host changes"], "method": "Plane-wave PAW r²SCAN, at a cutoff of 510 eV, with no spin–orbit coupling, zero-point energy or entropy. The periodic cell has 116 sites and one guest for every 0.75 nm² of the boundary, 8.2 Å from its images. Its size is fixed, and its second boundary, whose atoms are held, is 13.6 Å away. The learned potential PET-MAD proposed forms at the boundary from 82 starts. r²SCAN relaxed 16 of those forms, mostly the likeliest to be lowest. The perfect crystal, in a cell of 108 sites, was searched likewise. The starts had the guest both on sites and in holes, and an atom that it replaces goes to the perfect crystal. The boundary has more symmetry than the whole cell, so some of the forms that were relaxed may be near copies. Only the lowest of any that match is listed. A guest beside a vacancy wasn't tried, and a large one may lie lower there. Relaxations ran to 0.015 eV/Å, looser than the program's default, on 5 k-points with a Gaussian smearing of 0.25 eV. Each energy is a single point on 27 k-points, at a smearing of 0.15 eV, with a search for lower electronic states, extrapolated to no smearing. In those the program solves a few k-points and interpolates to the rest, which isn't its default, and the search's trials take a coarser mesh. The other cells' meshes are about as dense. The other methods are such single points on r²SCAN's lowest structures, scaled to their own volume of Ag: PBEsol (480 eV, lengths × 0.9869) and RPBE (480 eV, lengths × 1.0255). Neighbours are an element's atoms up to 1.25 times as far as its nearest. A segregation energy is a form's energy less that of the guest's lowest form in the perfect crystal, so a negative one means that the boundary binds it. Whether the guest would dissolve or precipitate isn't tested.", "known_errors": "In our tests on 14 cases in metals, twice the area moved the lowest segregation energy by 0.04 eV on average (6% of the mean size, and at most 0.20 eV), and the change in the work of separation by 0.05 eV on average (5% of the mean size, and at most 0.39 eV). Harder searches on other potentials found a form over 0.05 eV lower, in the bulk or at the boundary, in none of 40 random cases, and on the faces in 1 of 40.", "lab_check": "This sort missed its lab check, of segregation energies in metals. Differences between guests' enthalpies in one metal were off by 0.43 eV, or 139% of their measured size. The median of three of our higher-energy boundaries stood for a polycrystal. Ours is the lowest site's energy at 0 K, while a measurement is made hot, and averages over many sites.", "clean_boundary": {"method": "r²SCAN", "crystal": "fcc", "sigma": 5, "disorientation_deg": 36.87, "energy_J_m2": 0.581, "excess_volume_A": 0.32, "work_of_separation_J_m2": 1.65, "roomiest_hole_radius_A": 2.2, "roomiest_hole_radius_in_the_bulk_A": 2.05, "repeat_in_coincidence_cells": 4, "found_by": "A search of 2,314 trials on interatomic potentials, ranked by the learned PET-MAD, varied the grains' slide, the boundary's number of atoms and its repeat, at the crystal's composition. r²SCAN relaxed the lowest candidates, and this is the lowest of those that ended soundly, or the simplest that ties with it. Another form lies within 3% of its energy."}, "doubts": ["Some of these results are doubtful; see the notes after them."], "in_the_perfect_crystal": [{"form": "interstitial", "r²SCAN": {"nearest_site_of_the_clean_cell_A": 2.05, "guest_to_neighbours_A": {"Ag": [2.09, 2.09, 2.09, 2.09, 2.09, 2.09]}, "guest_Voronoi_volume_A3": 9.2, "largest_move_of_the_host_A": 0.04, "guest_Bader_charge_e": -0.21}}, {"form": "interstitial", "r²SCAN": {"nearest_site_of_the_clean_cell_A": 1.77, "guest_to_neighbours_A": {"Ag": [1.87, 1.87, 1.87, 1.88]}, "guest_Voronoi_volume_A3": 10.4, "largest_move_of_the_host_A": 0.1, "guest_Bader_charge_e": -0.2, "above_the_lowest_eV": 0.06}}], "at_the_boundary": [{"form": "interstitial, 1.3 Å from the plane", "r²SCAN": {"nearest_site_of_the_clean_cell_A": 1.79, "guest_to_neighbours_A": {"Ag": [1.9, 1.91, 1.95, 2.05]}, "guest_Voronoi_volume_A3": 10.9, "largest_move_of_the_host_A": 0.23, "guest_Bader_charge_e": -0.2, "segregation_energy_eV": -0.14}}, {"form": "interstitial, 2.3 Å from the plane", "r²SCAN": {"nearest_site_of_the_clean_cell_A": 1.74, "guest_to_neighbours_A": {"Ag": [1.91, 1.96, 1.96, 1.99]}, "guest_Voronoi_volume_A3": 11.5, "largest_move_of_the_host_A": 0.23, "guest_Bader_charge_e": -0.21, "segregation_energy_eV": -0.13}}, {"form": "interstitial, 1.4 Å from the plane", "r²SCAN": {"nearest_site_of_the_clean_cell_A": 1.73, "guest_to_neighbours_A": {"Ag": [1.91, 1.97, 2.05, 2.07]}, "guest_Voronoi_volume_A3": 11.6, "largest_move_of_the_host_A": 0.25, "guest_Bader_charge_e": -0.2, "segregation_energy_eV": -0.11}}, {"form": "interstitial, 0.4 Å from the plane", "r²SCAN": {"nearest_site_of_the_clean_cell_A": 1.67, "guest_to_neighbours_A": {"Ag": [1.85, 1.88, 1.88]}, "guest_Voronoi_volume_A3": 12.2, "largest_move_of_the_host_A": 0.24, "guest_Bader_charge_e": -0.19, "segregation_energy_eV": -0.1}}], "lowest_form": {"segregation_energy_eV": {"r²SCAN": -0.14, "RPBE": -0.14}, "agreement": "The methods agree on the sign. In r²SCAN and RPBE the boundary binds the guest. They span 0.00 eV, or 0% of the largest."}, "cohesion": {"method": "The cell is parted at the weakest cut that was found for the clean boundary (others may be as weak) by 13 Å of vacuum, with a dipole correction, and relaxed. The change in the work of separation is the guest's energy on the faces less that in its lowest form at the boundary (Rice and Wang's measure), so a positive one strengthens it and a negative one embrittles it. This is ideal brittle parting, with no plasticity, and it matters only as far as the guest gathers there. r²SCAN relaxed 15 of the potential's forms on the faces.", "lab_check": "This sort passed its lab check, of the sign of a guest's effect on cohesion in metals. Most of those measurements are loose, and the size of the change is unchecked.", "with_the_guest_in_its_lowest_form_on_or_just_under_either_face": {"form": "added, 0.2 Å beyond the outermost plane of a face", "r²SCAN": {"guest_to_neighbours_A": {"Ag": [1.88, 1.9, 2.01]}, "largest_move_of_the_host_A": 0.16, "guest_Bader_charge_e": -0.25, "change_in_work_function_eV": 0.07, "segregation_energy_eV": -0.55}, "change_in_work_of_separation_eV_per_guest": {"r²SCAN": -0.41, "RPBE": -0.33}, "at_this_coverage": {"r²SCAN": {"J_m2": -0.09, "percent_of_the_clean_work": -5.3}}, "agreement": "The methods agree on the sign. In r²SCAN and RPBE it lowers the work of separation of the boundary. They span 0.08 eV, or 20% of the largest."}, "with_the_guest_left_where_that_cut_finds_it": {"form": "added, 0.5 Å beyond the outermost plane of a face", "r²SCAN": {"guest_to_neighbours_A": {"Ag": [1.9, 2.04, 2.05]}, "largest_move_of_the_host_A": 0.17, "guest_Bader_charge_e": -0.26, "change_in_work_function_eV": 0.06, "segregation_energy_eV": -0.54}, "change_in_work_of_separation_eV_per_guest": {"r²SCAN": -0.4, "RPBE": -0.3}, "at_this_coverage": {"r²SCAN": {"J_m2": -0.09, "percent_of_the_clean_work": -5.2}}, "agreement": "The methods agree on the sign. In r²SCAN and RPBE it lowers the work of this parting, which isn't the easiest. They span 0.10 eV, or 25% of the largest."}}, "structure": {"about": "The lowest form at the boundary, relaxed in r²SCAN, in Å, from the guest outwards. The boundary is normal to z.", "cell": [[8.21, 0.0, 0.0], [0.0, 9.179, 0.0], [0.0, 0.0, 27.25]], "atoms": "H 0.00 0.00 0.00; Ag -1.59 -0.65 0.82; Ag 1.60 -0.65 0.82; Ag 0.01 1.80 0.74; Ag 0.00 -1.70 -1.15; Ag 2.04 0.29 -1.87; Ag -2.05 0.29 -1.86; Ag 0.00 2.09 -2.73; Ag 0.00 -2.87 2.03; Ag -2.18 1.32 2.64; Ag 2.18 1.31 2.65; Ag -2.00 3.01 -0.91; Ag 2.00 3.01 -0.91; Ag 0.00 -0.63 -3.75; Ag -2.16 -3.29 0.00; Ag 2.15 -3.30 0.00; Ag 4.10 1.19 0.00; Ag -2.10 -2.48 -2.80; Ag 2.09 -2.49 -2.80; Ag 2.01 -1.56 3.51; Ag -2.01 -1.56 3.52; Ag 0.00 0.22 4.37; Ag 4.10 -1.48 -0.91; Ag -4.10 -0.75 1.88; Ag -1.54 3.94 1.78; Ag 1.56 3.94 1.80; Ag -0.01 -4.38 -1.76; Ag 0.00 2.90 3.75; Ag -2.06 1.19 -4.59; Ag 2.05 1.19 -4.60; Ag 4.10 2.11 -2.73; Ag 4.10 -0.64 -3.71; Ag -4.10 3.82 0.73; Ag -0.01 -3.40 -4.57; Ag 2.04 3.93 -3.66; Ag -2.05 3.93 -3.67; Ag 0.00 -2.49 5.31; Ag 4.10 -3.39 2.58; Ag -4.10 0.29 4.51; Ag -2.06 -1.56 -5.55; Ag 2.05 -1.56 -5.55; Ag -2.10 2.13 5.42; Ag 2.10 2.12 5.43; Ag -4.10 -4.31 -1.88; Ag 4.10 3.15 3.54; Ag 0.00 3.02 -5.50; Ag -2.00 -4.29 4.41; Ag 2.00 -4.28 4.42; Ag 0.00 0.28 -6.48; Ag 2.04 -0.65 6.26; Ag -2.04 -0.65 6.28; Ag -4.10 -3.41 -4.62; Ag -4.10 -2.48 5.32; Ag -0.01 1.20 7.18; Ag 4.10 3.02 -5.49; Ag 0.00 3.97 6.35; Ag 4.10 0.28 -6.47; Ag -0.01 -2.48 -7.35; Ag -2.06 2.10 -7.30; Ag 2.05 2.09 -7.36; Ag 2.04 -4.31 -6.39; Ag -2.05 -4.32 -6.45; Ag -2.05 -3.40 7.18; Ag 2.05 -3.39 7.19; Ag 0.00 -1.57 8.09; Ag -4.10 1.19 7.24; Ag 4.10 3.98 6.31; Ag 2.05 -0.63 -8.31; Ag -2.06 -0.62 -8.33; Ag -4.10 -2.48 -7.37; Ag -2.06 3.05 8.16; Ag 2.06 3.04 8.16; Ag 0.04 3.95 -8.23; Ag 4.10 -1.57 8.08; Ag 2.04 0.28 9.00; Ag -2.05 0.28 9.06; Ag -0.06 1.18 -9.26; Ag 2.04 -3.42 -9.15; Ag 4.05 3.95 -8.22; Ag 0.00 -4.30 9.08; Ag -2.06 -3.34 -9.25; Ag -4.06 1.18 -9.25; Ag -0.01 2.12 9.95; Ag -0.03 -1.56 -10.09; Ag -2.06 -2.49 9.90; Ag 2.05 -2.50 9.96; Ag -2.06 3.17 -9.88; Ag 2.05 2.95 -10.12; Ag 4.10 -4.30 9.07; Ag 0.04 -0.64 10.83; Ag -4.10 2.12 9.97; Ag -4.09 -1.56 -10.10; Ag 2.05 0.26 -11.03; Ag 4.05 -0.64 10.82; Ag -2.06 -0.22 -11.55; Ag 2.05 3.97 10.91; Ag -2.06 3.98 10.93; Ag 0.08 -4.42 -11.03; Ag 2.04 1.18 11.75; Ag -2.06 1.26 11.86; Ag -0.56 2.17 -11.89; Ag 2.04 -2.37 -11.76; Ag -0.06 -3.40 11.86; Ag 4.01 -4.41 -11.02; Ag -3.58 2.17 -11.88; Ag -2.06 -1.42 12.48; Ag -4.06 -3.40 11.86; Ag 2.05 -1.64 12.72; Ag -0.56 -2.42 -12.76; Ag -0.04 3.03 12.70; Ag 2.04 2.22 -12.88; Ag -3.58 -2.42 -12.77; Ag 0.08 0.17 -13.62; Ag -4.09 3.03 12.70; Ag -2.06 4.37 -13.10; Ag 4.01 0.18 13.62; Ag 2.05 -4.33 -13.61"}, "notes_on_the_results": {"doubts": ["In PBEsol, at the boundary, there's no value. Another form or spin state lies over 0.05 eV below r²SCAN's lowest there, in that method."]}, "run_times": ["relaxations with the learned potential PET-MAD, which propose the guest's sites, 4 runs (108 to 116 atoms): 98 to 285 s each on 16 vCPUs (AMD EPYC, Intel Xeon).", "r²SCAN relaxation, 4 runs (108 to 109 atoms): 126 to 388 s each on 8 vCPUs (AMD EPYC, Intel Xeon).", "r²SCAN single point, with a search for lower electronic states, in the DFT code, 4 runs (108 to 116 atoms): 261 to 1,509 s each on 16 vCPUs (Intel Xeon, Intel Xeon 6975P-C).", "PBEsol stresses of the perfect crystal, for its lattice, in the DFT code (1 atoms): 7 s on 16 vCPUs (AMD EPYC).", "PBEsol single point, with a search for lower electronic states, in the DFT code (109 atoms): 140 s on 16 vCPUs (AMD EPYC).", "PBEsol single point, with a search for lower electronic states, in the DFT code, 6 runs (108 to 117 atoms): 23 to 41 s each on one H100.", "RPBE stresses of the perfect crystal, for its lattice, in the DFT code (1 atoms): 5 s on 16 vCPUs (AMD EPYC).", "RPBE single point, with a search for lower electronic states, in the DFT code (109 atoms): 247 s on 16 vCPUs (Intel Xeon Platinum 8488C).", "RPBE single point, with a search for lower electronic states, in the DFT code, 6 runs (108 to 117 atoms): 16 to 36 s each on one H100.", "r²SCAN relaxation, 9 runs (116 to 117 atoms): 91 to 758 s each on 16 vCPUs (AMD EPYC, Intel Xeon, Intel Xeon 6975P-C).", "r²SCAN relaxation, 29 runs (115 to 117 atoms): 12 to 21 s each on one H100.", "r²SCAN single point, with a search for lower electronic states, in the DFT code, 10 runs (116 to 117 atoms): 48 to 92 s each on one H100."]}